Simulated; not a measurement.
{"formula": "CoV3S6", "space_group": "P6_322", "property": "orbital make-up of the electronic states", "method": {"name": "r²SCAN, with Löwdin's projections of the states", "program": "our DFT code", "known_error": "In our tests on 61 crystals, our DFT code and VASP agreed within 0.05 eV on a centre and 1 point on a share nine times in ten, but another choice of orbitals often changes a share by 10 to 60% of itself, and typically moves a centre by 0.1 eV, or by 0.3 for an early metal's d and 0.7 for a metal's p."}, "notes": ["Our DFT code projects the states on free atoms' orbitals, made orthogonal by Löwdin's method, and our own script averages over energy, so counts and shares are approximate.", "A shell's centre is the mean energy of the middle 80% of its filled states, over all its element's atoms, and its marks are the means around their 10% and 90% points. Its count includes its share of the bonds, so a formally empty shell has one too.", "Energies are from the Fermi level, and states are counted down to −12 eV, or −17 for V 3d and S 3p. A shell may have gaps between its marks, so its centre is a mean and needn't be a level. Weight in a distant band can pull a mark far out, and the centre too.", "Densities of states are of both spins, and are converged to about 5%, except beside narrow peaks and in dips. Those at the Fermi level are averaged over about 0.1 eV, so beside a steep edge they take in its tail.", "The rest of the states lies in shells that aren't named, such as most elements' outer s, or in no orbital, as between the atoms. Most metals' empty p shells aren't projected on, so their neighbours' counts and shares take in part of that weight.", "The remaining notes are on the crystal's structure and ground state.", "Without a U, r²SCAN can turn an insulating sulfide or selenide with moments into a metal, as r²SCAN did GaV₄S₈ in our tests, though most such metals had no gap in HSE06 either.", "r²SCAN can give a metal moments that are too large, or that the real one lacks, and can choose the wrong order."], "caution": "The crystal's structure or ground state is in some doubt; see the notes after the results.", "structure": {"cell": {"a": 5.555, "c": 11.733}, "sites": [["Co", "2c", "1/3", "2/3", 0.25], ["V", "2a", 0, 0, 0], ["V", "4f", "1/3", "2/3", 0.5023], ["S", "12i", -0.0015, 0.3324, 0.624]], "relaxed_in": "r²SCAN", "starting_structure": "a guess, made by putting other elements into another crystal's structure, and relaxing or resizing it with learned potentials"}, "values": {"filled_shells": {"Co 3d": {"electrons_per_atom": 7.6, "centre_eV": -2.45, "lower_mark_eV": -5.1, "upper_mark_eV": -0.8}, "V 3d": {"electrons_per_atom": 3.9, "centre_eV": -2.47, "lower_mark_eV": -6.9, "upper_mark_eV": -0.4}, "S 3p": {"electrons_per_atom": 4.5, "centre_eV": -4.0, "lower_mark_eV": -6.3, "upper_mark_eV": -1.7}}, "states_at_the_fermi_level_per_eV_per_atom": 0.44, "mean_states_per_eV_per_atom_in_ranges_from_the_fermi_level": {"−1.5 to 0 eV": 0.61, "−0.3 to 0 eV": 0.46, "0 to 0.3 eV": 0.28, "0 to 1.5 eV": 0.43}, "shares_at_the_fermi_level_percent": {"V 3d": 69, "S 3p": 16, "Co 3d": 10, "the rest": 4}, "states_at_the_fermi_level_per_eV_per_atom_of_its_element": {"Co 3d": 0.45, "V 3d": 1.01, "S 3p": 0.12}}, "ground_state": {"method": "r²SCAN", "program": "our DFT code", "energy_above_hull_meV_per_atom": 47, "magnetic_order": "antiferromagnetic"}, "notes_on_the_results": {"notes": ["Within 1.5 eV of the Fermi level the density of states, per eV and atom and averaged over about 0.1 eV, is highest (1.04) at −1.10 eV. It stays above half of that from −1.23 to −0.38 eV. Within 1.5 eV of the Fermi level it is lowest (0.10) at +0.85 eV.", "The remaining notes are on the crystal's structure and ground state.", "In its magnetic order, a distortion shifts atoms by up to 0.01 Å, which is averaged out in the structure that is given."]}, "run_times": {"this_property": ["Our DFT code, r²SCAN single point with density of states (40 atoms, 84 k-points, 504-point k-mesh for the density of states, spin-polarised): 20 min on 16 vCPUs (AMD EPYC)."]}}